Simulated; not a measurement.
{"formula": "LaMgAg2", "space_group": "Amm2", "property": "plasma frequency and Fermi velocity", "method": {"name": "r²SCAN", "program": "The DFT code and BoltzTraP2 26.3.1", "known_error": "In our tests on 28 metals, its plasma frequencies missed the measured ones by 13% in the median and were mostly too high, most of all in the magnets Fe and FeSn, at 1.7 and 2.6 times the measured."}, "notes": ["BoltzTraP2 interpolated the bands from 910 irreducible k-points. The sums over the Fermi surface are at 300 K, without spin–orbit coupling. The plasma frequency is Drude's, unscreened. All electrons are taken to have one mean free path λ, which isn't calculated. Correlations that make electrons heavier are left out."], "caution": "The crystal's structure or ground state is in some doubt; see the notes after the results.", "values": {"plasma_frequency_eV": 4.15, "rms_fermi_velocity_1e5_m_per_s": 4.46, "resistivity_times_mean_free_path_1e-16_ohm_m2": 14.0, "lowest_plasma_frequency_eV": 2.91, "highest_plasma_frequency_eV": 4.74, "resistivity_times_mean_free_path_along_best_axis_1e-16_ohm_m2": 11.6, "resistivity_times_mean_free_path_along_worst_axis_1e-16_ohm_m2": 23.1}, "structure": {"cell": {"a": 4.587, "b": 3.917, "c": 11.054}, "sites": [["Mg", "2a", 0, 0, 0], ["La", "2b", 0.5, 0, 0.2868], ["Ag", "2a", 0, 0, 0.7054], ["Ag", "2b", 0.5, 0, 0.5589]], "relaxed_in": "r²SCAN", "starting_structure": "a guess, made by putting other elements into a known structure and scaling its cell"}, "ground_state": {"method": "r²SCAN", "program": "dft", "energy_above_hull_meV_per_atom": 124, "magnetic_order": "none"}, "notes_on_the_results": {"notes": ["The plasma frequency is 4.74 eV along b, 4.56 along a and 2.91 along c, with a root mean square of 4.15. On their own k-mesh, these sums have 0.82 states per eV and atom at the Fermi level.", "The resistivity times λ is 11.6 × 10⁻¹⁶ Ω m² along a, 11.8 along b and 23.1 along c, with a harmonic mean of 14.0.", "The remaining notes are on the crystal's structure and ground state.", "Another structure of this formula, one built by analogy with a form of LaMgCu₂, in space group P6_3/mmc, lies 124 meV per atom below the crystal."]}, "run_times": {"this_property": ["r²SCAN single point with band energies, 4 runs (4 atoms, 480 k-points): from 25 s to 49 s (both of those: bands at 320 k-points) on 4 vCPUs, summing to 2.4 min.", "r²SCAN single point with band energies (4 atoms, 480 k-points, bands at 910 k-points): 15 s on 16 vCPUs (Intel Xeon).", "BoltzTraP2, band interpolation and Boltzmann transport, 3 runs (4 atoms, 3 bands): from 5 s (136 irreducible k-points) to 7 s (910 irreducible k-points) on 4 vCPUs (AMD EPYC), summing to 18 s.", "Together these used 15 vCPU-minutes."]}}